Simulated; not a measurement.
{"formula": "La4AgCu6S10", "space_group": "P-1", "property": "orbital make-up of the electronic states", "method": {"name": "r²SCAN, with Löwdin's projections of the states", "program": "our DFT code", "known_error": "In our tests on 61 crystals, our DFT code and VASP agreed within 0.05 eV on a centre and 1 point on a share nine times in ten, but another choice of orbitals often changes a share by 10 to 60% of itself, and typically moves a centre by 0.1 eV, or by 0.3 for an early metal's d and 0.7 for a metal's p."}, "notes": ["Our DFT code projects the states on free atoms' orbitals, made orthogonal by Löwdin's method, and our own script averages over energy, so counts and shares are approximate.", "A shell's centre is the mean energy of the middle 80% of its filled states, over all its element's atoms, and its marks are the means around their 10% and 90% points. Its count includes its share of the bonds, so a formally empty shell has one too.", "Energies are from the Fermi level, and states are counted down to −12 eV, or −17 for La 5d and S 3p. A shell may have gaps between its marks, so its centre is a mean and needn't be a level. Weight in a distant band can pull a mark far out, and the centre too.", "Densities of states are of both spins, and are converged to about 5%, except beside narrow peaks and in dips. Those at the Fermi level are averaged over about 0.1 eV, so beside a steep edge they take in its tail.", "The rest of the states lies in shells that aren't named, such as most elements' outer s, or in no orbital, as between the atoms. Most metals' empty p shells aren't projected on, so their neighbours' counts and shares take in part of that weight.", "The d shell of La is wide enough to take in part of the neighbours' states, so its weight in the filled states and at the Fermi level can be too high.", "The f shell of La is empty in the free atom, so its count is mixed in from other states, and its weight in the filled states and at the Fermi level depends much on the projection."], "caution": "The crystal's structure or ground state is in some doubt; see the notes after the results.", "values": {"filled_shells": {"Ag 4d": {"electrons_per_atom": 9.8, "centre_eV": -3.63, "lower_mark_eV": -4.9, "upper_mark_eV": -2.1}, "La 5d": {"electrons_per_atom": 1.8, "centre_eV": null, "lower_mark_eV": null, "upper_mark_eV": -1.0}, "La 4f": {"electrons_per_atom": 0.2, "centre_eV": -1.77, "lower_mark_eV": -4.1, "upper_mark_eV": -0.3}, "Cu 3d": {"electrons_per_atom": 9.7, "centre_eV": -2.09, "lower_mark_eV": -3.9, "upper_mark_eV": -0.7}, "S 3p": {"electrons_per_atom": 4.8, "centre_eV": -3.28, "lower_mark_eV": -5.3, "upper_mark_eV": -0.7}}, "states_at_the_fermi_level_per_eV_per_atom": 0.44, "mean_states_per_eV_per_atom_in_ranges_from_the_fermi_level": {"−1.5 to 0 eV": 0.92, "−0.3 to 0 eV": 0.72, "0 to 0.3 eV": 0.16, "0 to 1.5 eV": 0.032}, "shares_at_the_fermi_level_percent": {"S 3p": 49, "Cu 3d": 37, "Ag 4d": 5, "La 5d": 4, "La 4f": 2, "the rest": 4}, "states_at_the_fermi_level_per_eV_per_atom_of_its_element": {"Ag 4d": 0.46, "La 5d": 0.082, "La 4f": 0.05, "Cu 3d": 0.57, "S 3p": 0.45}}, "structure": {"cell": {"a": 6.62, "b": 7.367, "c": 8.855, "alpha": 83.46, "beta": 73.9, "gamma": 89.46}, "sites": [["Ag", "1a", 0, 0, 0], ["La", "2i", 0.2268, 0.4236, 0.675], ["La", "2i", 0.4465, 0.0886, 0.2493], ["Cu", "2i", 0.0575, 0.8383, 0.5539], ["Cu", "2i", 0.1685, 0.3986, 0.0737], ["Cu", "2i", 0.2628, 0.7046, 0.1543], ["S", "2i", 0.0274, 0.9086, 0.2954], ["S", "2i", 0.1779, 0.4053, 0.3295], ["S", "2i", 0.1827, 0.6804, 0.9179], ["S", "2i", 0.3894, 0.2129, 0.9235], ["S", "2i", 0.4111, 0.7699, 0.5027]], "relaxed_in": "r²SCAN", "starting_structure": "a guess, made by putting other elements into another crystal's structure, and relaxing or resizing it with learned potentials"}, "ground_state": {"method": "r²SCAN", "program": "our DFT code", "energy_above_hull_meV_per_atom": 15, "magnetic_order": "none"}, "notes_on_the_results": {"notes": ["Part of La 5d lies far down, among the s bands, which pull its lower mark down to −12.1 eV, and can pull its centre too, which comes out at −4.07 eV, so neither is given as a value.", "Within 1.5 eV of the Fermi level the density of states, per eV and atom and averaged over about 0.1 eV, is highest (1.23) at the lower end of that range. Within 1.5 eV of the Fermi level it is lowest (0.000) at +1.10 eV.", "The remaining notes are on the crystal's structure and ground state.", "The ground state's Fermi level lies about 0.2 eV below a gap of about 1.8 eV, with 1 hole between them for every 21 atoms. A functional without exact exchange, or a high symmetry, can spread out a carrier that the real crystal traps."]}, "run_times": {"this_property": ["Our DFT code, r²SCAN single point with density of states (21 atoms, 150 k-points, 792-point k-mesh for the density of states): 2.5 min on 16 vCPUs (AMD EPYC)."]}}